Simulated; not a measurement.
{"series": "Thermal ALD from NiCp2 and SiH4 and then H2", "what_changes": "the film or its face", "about": "These values are gathered from the members' own records, and the series may have further members that aren't given here. A pair of members is compared in the methods that have both. The methods disagree on it if two put it in opposite orders, each by more than any stated margin, and it's otherwise too close to tell if one is within that margin. Signs are counted likewise. A percentage is null where the mean size is within the margin. Agreement between methods doesn't show that they're right.", "quantities": [{"quantity": "the lowest temperature at which the precursor by itself goes on depositing its metal, or a carbide, nitride, oxide or phosphide of it, in K", "methods_and_checks": ["Our own mean-field simulations of thermal ALD on one face of the film, every 25 °C from 50 to 650 °C, with rate constants from plane-wave DFT: rev-vdW-DF2's structures and vibrations, and each functional's single points. Doses are 10 Pa of the precursor for 2 s and 100 Pa of each co-reactant for 10 s. optB88-vdW is close kin to rev-vdW-DF2, and RPBE has no dispersion, which can give a molecule a false barrier to landing. The model has only the film's own surface and buries free carbon only where a quantity says so, so it can miss the decomposition that ends a real window. It assumes that by-products never return, so that an uphill cycle can run, that a dose of Si or B limits itself, and that just one layer of a compound film can react in a cycle, and mixes freely. It also assumes that H and a co-reactant's own species don't crowd the precursor's, though in DFT's layers they do. Many windows rest on that, so a note gives rev-vdW-DF2's value with shared crowding where it differs. Each cycle has its own list of steps, whose choice can change a carbon-bearing precursor's growth hundreds of times, and decide whether there is any. A full layer can jam, since a step's products need their whole size in it, which can give a false lack of growth. Growth can be very sensitive to those sizes: making one residue 7% smaller cut one cycle's a hundredfold, and giving fragments that differ only in H their own sizes, in place of one, moved some onsets by over 200 K, in several functionals alike. Growth counts as the film's where it's near its composition, the precursor doesn't go on depositing with its residues, and no one foreign solid stays favoured, with over one atom a nm² of its foreign elements on the face, through all the doses (in unlimited growth, the precursor's) of the last cycle, or of most of the last ones where they swing. One usually is after some dose, so a real film may be impure. Growth doesn't count as self-limited where a longer dose of the precursor, or of a co-reactant with Al or Zn, was found to raise the deposit steeply, to several layers. All four functionals put every checked deposition from a halide, a carbonyl or RuO4 too far uphill, by about half of its enthalpy's mean size, so a lack of growth, or etching, may be false even where they agree. This model missed our pass mark against published processes (70% of each outcome right, and temperatures within 50 K, better than guessing their median and 75% in order). So did an earlier version, whose cases guided its changes. It ran at its own doses, on flat faces, and is fitted to no case, but wasn't built blind to any. Growth counted, self-limited or not, at any temperature that the paper tried, unless one foreign solid stayed favoured. The figures are rev-vdW-DF2's. Its new cases are too few for a pass. Of 6 processes that grew the metal, it grew it in 3, but all of those are just old cases with one more dose. In 6 that grew an oxide or a nitride, it grew no metal, but nothing else either. For 7 precursors, its temperatures of decomposition were a mean 219 K from the published ones (42% of the absolute temperature; +162 K with its sign), or 120 K (23%; +40 K) if their carbon can become graphite, against 85 K for guessing their median. Many of the published ones are only upper bounds, and one is disputed. On the old cases, which are no test of the changes, it grew the metal in 19 of the 24 that did (RPBE in 4, and rev-vdW-DF2 in 2 if every adsorbate crowds every other), and wrongly in 3 of the 11 that didn't. It was off by 78 K (16%; +58 K) in 18 lowest reported temperatures of growth, against 47 K for guessing, and by 267 K (50%; +255 K) in 8 of decomposition, or 126 K (24%; +37 K) with graphite, against 86 K. Temperatures outside 50 to 650 °C count as those ends, and without graphite 9 of the 15 precursors didn't decompose below 650 °C. Most of the processes that grew the metal burn the ligands of Ru, Rh or Ir, and none confirms the model's growth from a chloride, or of a silicide or an aluminide. The model also missed our pass mark on published processes for Co, Cu, Ni, Pt, W and four nitrides, with no silicide or aluminide among them. They were listed beforehand, but the model was then changed after runs on closely related cycles, and a few weren't calculated. In rev-vdW-DF2 it grew the metal in 13 of 15 that did (7 if every adsorbate crowds every other, and 4 in RPBE), though two of those were only a Cu precursor's own decomposition. The count stayed at 13 until more of nitrogen's steps were added, which made it 14, but that came after these results had been seen, so the gain is no test. It grew the metal in just 2 of 12 more that had been set aside as poorer tests. It grew a conducting nitride in 2 of 10 that did, and only from 450 °C. Of 28 that gave an oxide, another nitride or nothing, it wrongly grew the conductor in 11 (4 with that crowding), and nothing in 14. With O₂ or O₃ as the only co-reactant, all 12 processes of Co, Cu, Ni and W really gave oxides, but it gave the metal in 7. It was off by a mean 122 K (23% of the absolute temperature; +89 K with its sign) in 11 lowest reported temperatures of growth, most of all on the nitrides, against 79 K for guessing their median. In 11 temperatures of decomposition, many only bounds and none on Cu or Ni, it was off by 264 K (51%; +264 K), or 135 K (26%; +84 K) with graphite, against 66 K. Those figures count as 650 °C the 2 that didn't grow below that, and the 7 that didn't decompose (1 with graphite)."], "members": [{"member": "NiSi(010)", "note": "No temperature can be given in r²SCAN+rVV10 and RPBE. With shared crowding, 698 K. Any metal from the precursor by itself grows at this compound face's rates, though it would soon cover the face, so such growth may be false. The precursor's carbon has no sink in the model's main runs, so any that stays shuts the face, and limits the growth by assumption. A lack of deposition by the precursor alone, or a window's upper end, is therefore no sign that it's stable. In the other limit, if its carbon can also become graphite with no barrier, which may be too easy, the precursor alone first goes on depositing at 375 °C in rev-vdW-DF2. Only bare C atoms and chains become graphite, so any other fragments can jam the face, and delay that by over 100 K.", "rev-vdW-DF2": 723.0, "optB88-vdW": 723.0}, {"member": "NiSi(111)", "note": "No temperature can be given in rev-vdW-DF2, r²SCAN+rVV10, optB88-vdW and RPBE. With shared crowding, 898 K. The precursor's carbon has no sink in the model's main runs, so any that stays shuts the face, and limits the growth by assumption. A lack of deposition by the precursor alone, or a window's upper end, is therefore no sign that it's stable. In the other limit, if its carbon can also become graphite with no barrier, which may be too easy, the precursor alone first goes on depositing at 525 °C in rev-vdW-DF2. Only bare C atoms and chains become graphite, so any other fragments can jam the face, and delay that by over 100 K."}, {"member": "NiSi₂(111)", "note": "No temperature can be given in r²SCAN+rVV10 and RPBE. Any metal from the precursor by itself grows at this compound face's rates, though it would soon cover the face, so such growth may be false. The precursor's carbon has no sink in the model's main runs, so any that stays shuts the face, and limits the growth by assumption. A lack of deposition by the precursor alone, or a window's upper end, is therefore no sign that it's stable. In the other limit, if its carbon can also become graphite with no barrier, which may be too easy, the precursor alone first goes on depositing at 625 °C in rev-vdW-DF2. Only bare C atoms and chains become graphite, so any other fragments can jam the face, and delay that by over 100 K.", "rev-vdW-DF2": 923.0, "optB88-vdW": 898.0}, {"member": "δ-Ni₂Si(100)", "note": "No temperature can be given in rev-vdW-DF2, r²SCAN+rVV10, optB88-vdW and RPBE. With shared crowding, 798 K. The precursor's carbon has no sink in the model's main runs, so any that stays shuts the face, and limits the growth by assumption. A lack of deposition by the precursor alone, or a window's upper end, is therefore no sign that it's stable. In the other limit, if its carbon can also become graphite with no barrier, which may be too easy, the precursor alone first goes on depositing at 450 °C in rev-vdW-DF2. Only bare C atoms and chains become graphite, so any other fragments can jam the face, and delay that by over 100 K."}], "agreement": {"margin": 25.0, "optB88-vdW against rev-vdW-DF2": {"on_each_member's_sign": {"agree": 2, "disagree": 0}, "on_each_pair's_order": {"agree": 1, "disagree": 0}, "mean_difference": -12.5, "mean_absolute_difference_as_percent_of_the_mean_size": 1.5, "mean_absolute_difference_in_changes_between_members_as_percent_of_their_mean_size": 12.5}}}, {"quantity": "the lowest temperature at which one dose of the precursor by itself leaves a C atom a nm² in broken ligands, in K", "methods_and_checks": ["Our own mean-field simulations of thermal ALD on one face of the film, every 25 °C from 50 to 650 °C, with rate constants from plane-wave DFT: rev-vdW-DF2's structures and vibrations, and each functional's single points. Doses are 10 Pa of the precursor for 2 s and 100 Pa of each co-reactant for 10 s. optB88-vdW is close kin to rev-vdW-DF2, and RPBE has no dispersion, which can give a molecule a false barrier to landing. The model has only the film's own surface and buries free carbon only where a quantity says so, so it can miss the decomposition that ends a real window. It assumes that by-products never return, so that an uphill cycle can run, that a dose of Si or B limits itself, and that just one layer of a compound film can react in a cycle, and mixes freely. It also assumes that H and a co-reactant's own species don't crowd the precursor's, though in DFT's layers they do. Many windows rest on that, so a note gives rev-vdW-DF2's value with shared crowding where it differs. Each cycle has its own list of steps, whose choice can change a carbon-bearing precursor's growth hundreds of times, and decide whether there is any. A full layer can jam, since a step's products need their whole size in it, which can give a false lack of growth. Growth can be very sensitive to those sizes: making one residue 7% smaller cut one cycle's a hundredfold, and giving fragments that differ only in H their own sizes, in place of one, moved some onsets by over 200 K, in several functionals alike. Growth counts as the film's where it's near its composition, the precursor doesn't go on depositing with its residues, and no one foreign solid stays favoured, with over one atom a nm² of its foreign elements on the face, through all the doses (in unlimited growth, the precursor's) of the last cycle, or of most of the last ones where they swing. One usually is after some dose, so a real film may be impure. Growth doesn't count as self-limited where a longer dose of the precursor, or of a co-reactant with Al or Zn, was found to raise the deposit steeply, to several layers. All four functionals put every checked deposition from a halide, a carbonyl or RuO4 too far uphill, by about half of its enthalpy's mean size, so a lack of growth, or etching, may be false even where they agree. This model missed our pass mark against published processes (70% of each outcome right, and temperatures within 50 K, better than guessing their median and 75% in order). So did an earlier version, whose cases guided its changes. It ran at its own doses, on flat faces, and is fitted to no case, but wasn't built blind to any. Growth counted, self-limited or not, at any temperature that the paper tried, unless one foreign solid stayed favoured. The figures are rev-vdW-DF2's. Its new cases are too few for a pass. Of 6 processes that grew the metal, it grew it in 3, but all of those are just old cases with one more dose. In 6 that grew an oxide or a nitride, it grew no metal, but nothing else either. For 7 precursors, its temperatures of decomposition were a mean 219 K from the published ones (42% of the absolute temperature; +162 K with its sign), or 120 K (23%; +40 K) if their carbon can become graphite, against 85 K for guessing their median. Many of the published ones are only upper bounds, and one is disputed. On the old cases, which are no test of the changes, it grew the metal in 19 of the 24 that did (RPBE in 4, and rev-vdW-DF2 in 2 if every adsorbate crowds every other), and wrongly in 3 of the 11 that didn't. It was off by 78 K (16%; +58 K) in 18 lowest reported temperatures of growth, against 47 K for guessing, and by 267 K (50%; +255 K) in 8 of decomposition, or 126 K (24%; +37 K) with graphite, against 86 K. Temperatures outside 50 to 650 °C count as those ends, and without graphite 9 of the 15 precursors didn't decompose below 650 °C. Most of the processes that grew the metal burn the ligands of Ru, Rh or Ir, and none confirms the model's growth from a chloride, or of a silicide or an aluminide. The model also missed our pass mark on published processes for Co, Cu, Ni, Pt, W and four nitrides, with no silicide or aluminide among them. They were listed beforehand, but the model was then changed after runs on closely related cycles, and a few weren't calculated. In rev-vdW-DF2 it grew the metal in 13 of 15 that did (7 if every adsorbate crowds every other, and 4 in RPBE), though two of those were only a Cu precursor's own decomposition. The count stayed at 13 until more of nitrogen's steps were added, which made it 14, but that came after these results had been seen, so the gain is no test. It grew the metal in just 2 of 12 more that had been set aside as poorer tests. It grew a conducting nitride in 2 of 10 that did, and only from 450 °C. Of 28 that gave an oxide, another nitride or nothing, it wrongly grew the conductor in 11 (4 with that crowding), and nothing in 14. With O₂ or O₃ as the only co-reactant, all 12 processes of Co, Cu, Ni and W really gave oxides, but it gave the metal in 7. It was off by a mean 122 K (23% of the absolute temperature; +89 K with its sign) in 11 lowest reported temperatures of growth, most of all on the nitrides, against 79 K for guessing their median. In 11 temperatures of decomposition, many only bounds and none on Cu or Ni, it was off by 264 K (51%; +264 K), or 135 K (26%; +84 K) with graphite, against 66 K. Those figures count as 650 °C the 2 that didn't grow below that, and the 7 that didn't decompose (1 with graphite)."], "members": [{"member": "NiSi(010)", "note": "None up to 923 K in RPBE. Perhaps lower in rev-vdW-DF2, r²SCAN+rVV10 and optB88-vdW. Any metal from the precursor by itself grows at this compound face's rates, though it would soon cover the face, so such growth may be false. The precursor's carbon has no sink in the model's main runs, so any that stays shuts the face, and limits the growth by assumption. A lack of deposition by the precursor alone, or a window's upper end, is therefore no sign that it's stable. In the other limit, if its carbon can also become graphite with no barrier, which may be too easy, the precursor alone first goes on depositing at 375 °C in rev-vdW-DF2. Only bare C atoms and chains become graphite, so any other fragments can jam the face, and delay that by over 100 K.", "rev-vdW-DF2": 323.0, "r²SCAN+rVV10": 323.0, "optB88-vdW": 323.0}, {"member": "NiSi(111)", "note": "None up to 923 K in RPBE. Perhaps lower in rev-vdW-DF2, r²SCAN+rVV10 and optB88-vdW. The precursor's carbon has no sink in the model's main runs, so any that stays shuts the face, and limits the growth by assumption. A lack of deposition by the precursor alone, or a window's upper end, is therefore no sign that it's stable. In the other limit, if its carbon can also become graphite with no barrier, which may be too easy, the precursor alone first goes on depositing at 525 °C in rev-vdW-DF2. Only bare C atoms and chains become graphite, so any other fragments can jam the face, and delay that by over 100 K.", "rev-vdW-DF2": 323.0, "r²SCAN+rVV10": 323.0, "optB88-vdW": 323.0}, {"member": "NiSi₂(111)", "note": "None up to 923 K in RPBE. Perhaps lower in rev-vdW-DF2 and optB88-vdW. With shared crowding, 473 K. Any metal from the precursor by itself grows at this compound face's rates, though it would soon cover the face, so such growth may be false. The precursor's carbon has no sink in the model's main runs, so any that stays shuts the face, and limits the growth by assumption. A lack of deposition by the precursor alone, or a window's upper end, is therefore no sign that it's stable. In the other limit, if its carbon can also become graphite with no barrier, which may be too easy, the precursor alone first goes on depositing at 625 °C in rev-vdW-DF2. Only bare C atoms and chains become graphite, so any other fragments can jam the face, and delay that by over 100 K.", "rev-vdW-DF2": 323.0, "r²SCAN+rVV10": 348.0, "optB88-vdW": 323.0}, {"member": "δ-Ni₂Si(100)", "note": "None up to 923 K in RPBE. Perhaps lower in rev-vdW-DF2, r²SCAN+rVV10 and optB88-vdW. With shared crowding, 373 K. The precursor's carbon has no sink in the model's main runs, so any that stays shuts the face, and limits the growth by assumption. A lack of deposition by the precursor alone, or a window's upper end, is therefore no sign that it's stable. In the other limit, if its carbon can also become graphite with no barrier, which may be too easy, the precursor alone first goes on depositing at 450 °C in rev-vdW-DF2. Only bare C atoms and chains become graphite, so any other fragments can jam the face, and delay that by over 100 K.", "rev-vdW-DF2": 323.0, "r²SCAN+rVV10": 323.0, "optB88-vdW": 323.0}], "agreement": {"margin": 25.0, "all methods": {"on_each_member's_sign": {"agree": 4, "disagree": 0}, "on_each_pair's_order": {"agree": 0, "disagree": 0, "too_close_to_tell": 6}}, "r²SCAN+rVV10 against rev-vdW-DF2": {"on_each_member's_sign": {"agree": 4, "disagree": 0}, "on_each_pair's_order": {"agree": 0, "disagree": 0, "too_close_to_tell": 6}, "mean_difference": 6.25, "mean_absolute_difference_as_percent_of_the_mean_size": 1.9, "mean_absolute_difference_in_changes_between_members_as_percent_of_their_mean_size": null}, "optB88-vdW against rev-vdW-DF2": {"on_each_member's_sign": {"agree": 4, "disagree": 0}, "on_each_pair's_order": {"agree": 0, "disagree": 0, "too_close_to_tell": 6}, "mean_difference": 0.0, "mean_absolute_difference_as_percent_of_the_mean_size": 0.0, "mean_absolute_difference_in_changes_between_members_as_percent_of_their_mean_size": null}}}, {"quantity": "the lowest temperature at which the precursor by itself goes on depositing if its carbon can also become graphite with no barrier, in K", "methods_and_checks": ["Our own mean-field simulations of thermal ALD on one face of the film, every 25 °C from 50 to 650 °C, with rate constants from plane-wave DFT: rev-vdW-DF2's structures and vibrations, and each functional's single points. Doses are 10 Pa of the precursor for 2 s and 100 Pa of each co-reactant for 10 s. optB88-vdW is close kin to rev-vdW-DF2, and RPBE has no dispersion, which can give a molecule a false barrier to landing. The model has only the film's own surface and buries free carbon only where a quantity says so, so it can miss the decomposition that ends a real window. It assumes that by-products never return, so that an uphill cycle can run, that a dose of Si or B limits itself, and that just one layer of a compound film can react in a cycle, and mixes freely. It also assumes that H and a co-reactant's own species don't crowd the precursor's, though in DFT's layers they do. Many windows rest on that, so a note gives rev-vdW-DF2's value with shared crowding where it differs. Each cycle has its own list of steps, whose choice can change a carbon-bearing precursor's growth hundreds of times, and decide whether there is any. A full layer can jam, since a step's products need their whole size in it, which can give a false lack of growth. Growth can be very sensitive to those sizes: making one residue 7% smaller cut one cycle's a hundredfold, and giving fragments that differ only in H their own sizes, in place of one, moved some onsets by over 200 K, in several functionals alike. Growth counts as the film's where it's near its composition, the precursor doesn't go on depositing with its residues, and no one foreign solid stays favoured, with over one atom a nm² of its foreign elements on the face, through all the doses (in unlimited growth, the precursor's) of the last cycle, or of most of the last ones where they swing. One usually is after some dose, so a real film may be impure. Growth doesn't count as self-limited where a longer dose of the precursor, or of a co-reactant with Al or Zn, was found to raise the deposit steeply, to several layers. All four functionals put every checked deposition from a halide, a carbonyl or RuO4 too far uphill, by about half of its enthalpy's mean size, so a lack of growth, or etching, may be false even where they agree. This model missed our pass mark against published processes (70% of each outcome right, and temperatures within 50 K, better than guessing their median and 75% in order). So did an earlier version, whose cases guided its changes. It ran at its own doses, on flat faces, and is fitted to no case, but wasn't built blind to any. Growth counted, self-limited or not, at any temperature that the paper tried, unless one foreign solid stayed favoured. The figures are rev-vdW-DF2's. Its new cases are too few for a pass. Of 6 processes that grew the metal, it grew it in 3, but all of those are just old cases with one more dose. In 6 that grew an oxide or a nitride, it grew no metal, but nothing else either. For 7 precursors, its temperatures of decomposition were a mean 219 K from the published ones (42% of the absolute temperature; +162 K with its sign), or 120 K (23%; +40 K) if their carbon can become graphite, against 85 K for guessing their median. Many of the published ones are only upper bounds, and one is disputed. On the old cases, which are no test of the changes, it grew the metal in 19 of the 24 that did (RPBE in 4, and rev-vdW-DF2 in 2 if every adsorbate crowds every other), and wrongly in 3 of the 11 that didn't. It was off by 78 K (16%; +58 K) in 18 lowest reported temperatures of growth, against 47 K for guessing, and by 267 K (50%; +255 K) in 8 of decomposition, or 126 K (24%; +37 K) with graphite, against 86 K. Temperatures outside 50 to 650 °C count as those ends, and without graphite 9 of the 15 precursors didn't decompose below 650 °C. Most of the processes that grew the metal burn the ligands of Ru, Rh or Ir, and none confirms the model's growth from a chloride, or of a silicide or an aluminide. The model also missed our pass mark on published processes for Co, Cu, Ni, Pt, W and four nitrides, with no silicide or aluminide among them. They were listed beforehand, but the model was then changed after runs on closely related cycles, and a few weren't calculated. In rev-vdW-DF2 it grew the metal in 13 of 15 that did (7 if every adsorbate crowds every other, and 4 in RPBE), though two of those were only a Cu precursor's own decomposition. The count stayed at 13 until more of nitrogen's steps were added, which made it 14, but that came after these results had been seen, so the gain is no test. It grew the metal in just 2 of 12 more that had been set aside as poorer tests. It grew a conducting nitride in 2 of 10 that did, and only from 450 °C. Of 28 that gave an oxide, another nitride or nothing, it wrongly grew the conductor in 11 (4 with that crowding), and nothing in 14. With O₂ or O₃ as the only co-reactant, all 12 processes of Co, Cu, Ni and W really gave oxides, but it gave the metal in 7. It was off by a mean 122 K (23% of the absolute temperature; +89 K with its sign) in 11 lowest reported temperatures of growth, most of all on the nitrides, against 79 K for guessing their median. In 11 temperatures of decomposition, many only bounds and none on Cu or Ni, it was off by 264 K (51%; +264 K), or 135 K (26%; +84 K) with graphite, against 66 K. Those figures count as 650 °C the 2 that didn't grow below that, and the 7 that didn't decompose (1 with graphite)."], "members": [{"member": "NiSi(010)", "note": "No temperature can be given in RPBE. With shared crowding, 673 K. Any metal from the precursor by itself grows at this compound face's rates, though it would soon cover the face, so such growth may be false. The precursor's carbon has no sink in the model's main runs, so any that stays shuts the face, and limits the growth by assumption. A lack of deposition by the precursor alone, or a window's upper end, is therefore no sign that it's stable. In the other limit, if its carbon can also become graphite with no barrier, which may be too easy, the precursor alone first goes on depositing at 375 °C in rev-vdW-DF2. Only bare C atoms and chains become graphite, so any other fragments can jam the face, and delay that by over 100 K.", "rev-vdW-DF2": 648.0, "r²SCAN+rVV10": 673.0, "optB88-vdW": 673.0}, {"member": "NiSi(111)", "note": "No temperature can be given in RPBE. With shared crowding, 823 K. The precursor's carbon has no sink in the model's main runs, so any that stays shuts the face, and limits the growth by assumption. A lack of deposition by the precursor alone, or a window's upper end, is therefore no sign that it's stable. In the other limit, if its carbon can also become graphite with no barrier, which may be too easy, the precursor alone first goes on depositing at 525 °C in rev-vdW-DF2. Only bare C atoms and chains become graphite, so any other fragments can jam the face, and delay that by over 100 K.", "rev-vdW-DF2": 798.0, "r²SCAN+rVV10": 773.0, "optB88-vdW": 773.0}, {"member": "NiSi₂(111)", "note": "No temperature can be given in r²SCAN+rVV10 and RPBE. With shared crowding, none. Any metal from the precursor by itself grows at this compound face's rates, though it would soon cover the face, so such growth may be false. The precursor's carbon has no sink in the model's main runs, so any that stays shuts the face, and limits the growth by assumption. A lack of deposition by the precursor alone, or a window's upper end, is therefore no sign that it's stable. In the other limit, if its carbon can also become graphite with no barrier, which may be too easy, the precursor alone first goes on depositing at 625 °C in rev-vdW-DF2. Only bare C atoms and chains become graphite, so any other fragments can jam the face, and delay that by over 100 K.", "rev-vdW-DF2": 898.0, "optB88-vdW": 898.0}, {"member": "δ-Ni₂Si(100)", "note": "No temperature can be given in RPBE. With shared crowding, 748 K. The precursor's carbon has no sink in the model's main runs, so any that stays shuts the face, and limits the growth by assumption. A lack of deposition by the precursor alone, or a window's upper end, is therefore no sign that it's stable. In the other limit, if its carbon can also become graphite with no barrier, which may be too easy, the precursor alone first goes on depositing at 450 °C in rev-vdW-DF2. Only bare C atoms and chains become graphite, so any other fragments can jam the face, and delay that by over 100 K.", "rev-vdW-DF2": 723.0, "r²SCAN+rVV10": 748.0, "optB88-vdW": 723.0}], "agreement": {"margin": 25.0, "all methods": {"on_each_member's_sign": {"agree": 4, "disagree": 0}, "on_each_pair's_order": {"agree": 5, "disagree": 0, "too_close_to_tell": 1}}, "optB88-vdW against rev-vdW-DF2": {"on_each_member's_sign": {"agree": 4, "disagree": 0}, "on_each_pair's_order": {"agree": 6, "disagree": 0}, "mean_difference": 0.0, "mean_absolute_difference_as_percent_of_the_mean_size": 1.6, "mean_absolute_difference_in_changes_between_members_as_percent_of_their_mean_size": 18.2}, "r²SCAN+rVV10 against rev-vdW-DF2": {"on_each_member's_sign": {"agree": 3, "disagree": 0}, "on_each_pair's_order": {"agree": 2, "disagree": 0, "too_close_to_tell": 1}, "mean_difference": 8.33, "mean_absolute_difference_as_percent_of_the_mean_size": 3.5, "mean_absolute_difference_in_changes_between_members_as_percent_of_their_mean_size": 33.3}}}, {"quantity": "the width of the film's window of self-limited growth up to 400 °C, in K (25 for each temperature in it)", "methods_and_checks": ["Our own mean-field simulations of thermal ALD on one face of the film, every 25 °C from 50 to 650 °C, with rate constants from plane-wave DFT: rev-vdW-DF2's structures and vibrations, and each functional's single points. Doses are 10 Pa of the precursor for 2 s and 100 Pa of each co-reactant for 10 s. optB88-vdW is close kin to rev-vdW-DF2, and RPBE has no dispersion, which can give a molecule a false barrier to landing. The model has only the film's own surface and buries free carbon only where a quantity says so, so it can miss the decomposition that ends a real window. It assumes that by-products never return, so that an uphill cycle can run, that a dose of Si or B limits itself, and that just one layer of a compound film can react in a cycle, and mixes freely. It also assumes that H and a co-reactant's own species don't crowd the precursor's, though in DFT's layers they do. Many windows rest on that, so a note gives rev-vdW-DF2's value with shared crowding where it differs. Each cycle has its own list of steps, whose choice can change a carbon-bearing precursor's growth hundreds of times, and decide whether there is any. A full layer can jam, since a step's products need their whole size in it, which can give a false lack of growth. Growth can be very sensitive to those sizes: making one residue 7% smaller cut one cycle's a hundredfold, and giving fragments that differ only in H their own sizes, in place of one, moved some onsets by over 200 K, in several functionals alike. Growth counts as the film's where it's near its composition, the precursor doesn't go on depositing with its residues, and no one foreign solid stays favoured, with over one atom a nm² of its foreign elements on the face, through all the doses (in unlimited growth, the precursor's) of the last cycle, or of most of the last ones where they swing. One usually is after some dose, so a real film may be impure. Growth doesn't count as self-limited where a longer dose of the precursor, or of a co-reactant with Al or Zn, was found to raise the deposit steeply, to several layers. All four functionals put every checked deposition from a halide, a carbonyl or RuO4 too far uphill, by about half of its enthalpy's mean size, so a lack of growth, or etching, may be false even where they agree. This model missed our pass mark against published processes (70% of each outcome right, and temperatures within 50 K, better than guessing their median and 75% in order). So did an earlier version, whose cases guided its changes. It ran at its own doses, on flat faces, and is fitted to no case, but wasn't built blind to any. Growth counted, self-limited or not, at any temperature that the paper tried, unless one foreign solid stayed favoured. The figures are rev-vdW-DF2's. Its new cases are too few for a pass. Of 6 processes that grew the metal, it grew it in 3, but all of those are just old cases with one more dose. In 6 that grew an oxide or a nitride, it grew no metal, but nothing else either. For 7 precursors, its temperatures of decomposition were a mean 219 K from the published ones (42% of the absolute temperature; +162 K with its sign), or 120 K (23%; +40 K) if their carbon can become graphite, against 85 K for guessing their median. Many of the published ones are only upper bounds, and one is disputed. On the old cases, which are no test of the changes, it grew the metal in 19 of the 24 that did (RPBE in 4, and rev-vdW-DF2 in 2 if every adsorbate crowds every other), and wrongly in 3 of the 11 that didn't. It was off by 78 K (16%; +58 K) in 18 lowest reported temperatures of growth, against 47 K for guessing, and by 267 K (50%; +255 K) in 8 of decomposition, or 126 K (24%; +37 K) with graphite, against 86 K. Temperatures outside 50 to 650 °C count as those ends, and without graphite 9 of the 15 precursors didn't decompose below 650 °C. Most of the processes that grew the metal burn the ligands of Ru, Rh or Ir, and none confirms the model's growth from a chloride, or of a silicide or an aluminide. The model also missed our pass mark on published processes for Co, Cu, Ni, Pt, W and four nitrides, with no silicide or aluminide among them. They were listed beforehand, but the model was then changed after runs on closely related cycles, and a few weren't calculated. In rev-vdW-DF2 it grew the metal in 13 of 15 that did (7 if every adsorbate crowds every other, and 4 in RPBE), though two of those were only a Cu precursor's own decomposition. The count stayed at 13 until more of nitrogen's steps were added, which made it 14, but that came after these results had been seen, so the gain is no test. It grew the metal in just 2 of 12 more that had been set aside as poorer tests. It grew a conducting nitride in 2 of 10 that did, and only from 450 °C. Of 28 that gave an oxide, another nitride or nothing, it wrongly grew the conductor in 11 (4 with that crowding), and nothing in 14. With O₂ or O₃ as the only co-reactant, all 12 processes of Co, Cu, Ni and W really gave oxides, but it gave the metal in 7. It was off by a mean 122 K (23% of the absolute temperature; +89 K with its sign) in 11 lowest reported temperatures of growth, most of all on the nitrides, against 79 K for guessing their median. In 11 temperatures of decomposition, many only bounds and none on Cu or Ni, it was off by 264 K (51%; +264 K), or 135 K (26%; +84 K) with graphite, against 66 K. Those figures count as 650 °C the 2 that didn't grow below that, and the 7 that didn't decompose (1 with graphite)."], "members": [{"member": "NiSi(010)", "note": "Any metal from the precursor by itself grows at this compound face's rates, though it would soon cover the face, so such growth may be false. The precursor's carbon has no sink in the model's main runs, so any that stays shuts the face, and limits the growth by assumption. A lack of deposition by the precursor alone, or a window's upper end, is therefore no sign that it's stable. In the other limit, if its carbon can also become graphite with no barrier, which may be too easy, the precursor alone first goes on depositing at 375 °C in rev-vdW-DF2. Only bare C atoms and chains become graphite, so any other fragments can jam the face, and delay that by over 100 K. Growth counts as self-limited at 600 to 650 °C in rev-vdW-DF2; 600 to 650 °C in optB88-vdW, but may not be saturated, since at up to 100 K less the deposit rises steeply with a longer dose. ", "rev-vdW-DF2": 0.0, "r²SCAN+rVV10": 0.0, "optB88-vdW": 0.0, "RPBE": 0.0}, {"member": "NiSi(111)", "note": "The precursor's carbon has no sink in the model's main runs, so any that stays shuts the face, and limits the growth by assumption. A lack of deposition by the precursor alone, or a window's upper end, is therefore no sign that it's stable. In the other limit, if its carbon can also become graphite with no barrier, which may be too easy, the precursor alone first goes on depositing at 525 °C in rev-vdW-DF2. Only bare C atoms and chains become graphite, so any other fragments can jam the face, and delay that by over 100 K.", "rev-vdW-DF2": 0.0, "r²SCAN+rVV10": 0.0, "optB88-vdW": 0.0, "RPBE": 0.0}, {"member": "NiSi₂(111)", "note": "Any metal from the precursor by itself grows at this compound face's rates, though it would soon cover the face, so such growth may be false. The precursor's carbon has no sink in the model's main runs, so any that stays shuts the face, and limits the growth by assumption. A lack of deposition by the precursor alone, or a window's upper end, is therefore no sign that it's stable. In the other limit, if its carbon can also become graphite with no barrier, which may be too easy, the precursor alone first goes on depositing at 625 °C in rev-vdW-DF2. Only bare C atoms and chains become graphite, so any other fragments can jam the face, and delay that by over 100 K. In rev-vdW-DF2 at 400 °C a dose converts or removes nearly all of the main solid in the one layer within reach, so with a deeper reach it might go on.", "rev-vdW-DF2": 0.0, "r²SCAN+rVV10": 100.0, "optB88-vdW": 0.0, "RPBE": 0.0}, {"member": "δ-Ni₂Si(100)", "note": "The precursor's carbon has no sink in the model's main runs, so any that stays shuts the face, and limits the growth by assumption. A lack of deposition by the precursor alone, or a window's upper end, is therefore no sign that it's stable. In the other limit, if its carbon can also become graphite with no barrier, which may be too easy, the precursor alone first goes on depositing at 450 °C in rev-vdW-DF2. Only bare C atoms and chains become graphite, so any other fragments can jam the face, and delay that by over 100 K. Near or below the simulated amounts of Si*, DFT's layers rebuild the face or react, so their saturation is unsure, and a real face may go on reacting.", "rev-vdW-DF2": 0.0, "r²SCAN+rVV10": 0.0, "optB88-vdW": 0.0, "RPBE": 0.0}], "agreement": {"margin": 25.0, "all methods but RPBE": {"on_each_member's_sign": {"agree": 0, "disagree": 0, "too_close_to_tell": 4}, "on_each_pair's_order": {"agree": 0, "disagree": 0, "too_close_to_tell": 6}}, "all methods": {"on_each_member's_sign": {"agree": 0, "disagree": 0, "too_close_to_tell": 4}, "on_each_pair's_order": {"agree": 0, "disagree": 0, "too_close_to_tell": 6}}, "r²SCAN+rVV10 against rev-vdW-DF2": {"on_each_member's_sign": {"agree": 0, "disagree": 0, "too_close_to_tell": 4}, "on_each_pair's_order": {"agree": 0, "disagree": 0, "too_close_to_tell": 6}, "mean_difference": 25.0, "mean_absolute_difference_as_percent_of_the_mean_size": null, "mean_absolute_difference_in_changes_between_members_as_percent_of_their_mean_size": null}, "optB88-vdW against rev-vdW-DF2": {"on_each_member's_sign": {"agree": 0, "disagree": 0, "too_close_to_tell": 4}, "on_each_pair's_order": {"agree": 0, "disagree": 0, "too_close_to_tell": 6}, "mean_difference": 0.0, "mean_absolute_difference_as_percent_of_the_mean_size": null, "mean_absolute_difference_in_changes_between_members_as_percent_of_their_mean_size": null}, "RPBE against rev-vdW-DF2": {"on_each_member's_sign": {"agree": 0, "disagree": 0, "too_close_to_tell": 4}, "on_each_pair's_order": {"agree": 0, "disagree": 0, "too_close_to_tell": 6}, "mean_difference": 0.0, "mean_absolute_difference_as_percent_of_the_mean_size": null, "mean_absolute_difference_in_changes_between_members_as_percent_of_their_mean_size": null}}}]}